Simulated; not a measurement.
{"formula": "Na4AgAt5", "space_group": "R-3m", "property": "relaxed structure and formation energy", "method": {"name": "r²SCAN+rVV10", "program": "our DFT code", "known_error": "On compounds with a large volume per atom in our tests, it missed measured formation enthalpies by 0.06 eV per atom and volumes by 1.7% on average."}, "notes": ["A learned potential took the relaxation's first steps, and DFT finished it. No distortion of lower symmetry was looked for, except any that an order of spins or orbitals brings, so the crystal may be unstable against one.", "The values with spin–orbit coupling rest on a further run, with no atom moved. All the others leave it out. In our tests on six compounds, our DFT code and VASP differed by 0.01 eV per atom on average in the coupling's effect on the formation energy.", "The hull is built from a list of measured and predicted phases of these elements, in the same method. Most of those were relaxed by a learned potential and then loosely by DFT, which in a few left the potential's cell as it was.", "A label such as Na1 counts that element's sites, in the structure's order.", "The formation energy is relative to bcc Na, fcc Ag and solid At₂ (a calculated form, as the solid has never been made).", "Our list of phases has no other structure of this formula, so none was compared.", "Nearly all the compounds of At from which the hull is built are copies of like elements' compounds, so a missing competing phase is likelier than usual.", "Spin–orbit coupling, left out unless a result names it, is strong in At. In our r²SCAN tests it raised four astatides' formation energies by 0.2 eV per At atom, lowered KAtF₄'s by as much, and narrowed the astatides' gaps by up to 0.9 eV.", "Astatine has no stable isotope, so this crystal is radioactive.", "The gap in r²SCAN+rVV10 is typically 20 to 30% too narrow, by our tests.", "With spin–orbit coupling a gap in r²SCAN+rVV10 is usually too narrow, so it needn't be nearer the real one than the gap without."], "values": {"formation_energy_eV_per_atom": -1.022, "energy_above_hull_meV_per_atom": 17, "band_gap_eV": 2.2, "gap_is_direct": true, "least_direct_gap_eV": 2.2, "density_g_per_cm3": 6.02, "volume_Å3_per_atom": 34.49, "magnetic_order": "none", "formation_energy_with_spin_orbit_eV_per_atom": -0.914, "band_gap_with_spin_orbit_eV": 1.47, "least_direct_gap_with_spin_orbit_eV": 1.47, "dimensions_of_bonding": 3, "is_polar": false, "nearest_neighbours_Å": {"Ag–At": 3.15, "Na–At": 3.27}, "neighbours": {"Na1": "6 At at 3.28 Å [NaAt₆ octahedron]", "Na2": "6 At (3 at 3.27 and 3 at 3.29 Å) [NaAt₆ octahedron]", "Ag": "6 At at 3.15 Å [AgAt₆ octahedron, angles 86 to 94°]", "At1": "6 Na at 3.28 Å", "At2": "6 Na (3 at 3.27 and 3 at 3.28 Å)", "At3": "3 Ag at 3.15 Å and 3 Na at 3.29 Å"}, "lowest_mixture_of_other_formulas": [{"formula": "NaAt", "space_group": "Fm-3m", "share_of_atoms": 0.8, "formation_energy_eV_per_atom": -1.26, "structure_is_by_analogy": true}, {"formula": "AgAt", "space_group": "P6_3mc", "share_of_atoms": 0.2, "formation_energy_eV_per_atom": -0.152, "structure_is_by_analogy": true}], "energy_above_that_mixture_meV_per_atom": 17}, "structure": {"cell": {"a": 4.601, "c": 56.437}, "sites": [["Na", "6c", 0, 0, 0.2007], ["Na", "6c", 0, 0, 0.3979], ["Ag", "3a", 0, 0, 0], ["At", "3b", 0, 0, 0.5], ["At", "6c", 0, 0, 0.0985], ["At", "6c", 0, 0, 0.3033]], "relaxed_in": "r²SCAN+rVV10", "before_relaxation": {"source": "a guess, made by putting other elements into another crystal's structure, with its cell estimated from like compounds, by learned potentials and a fit to DFT's volumes", "space_group": "R-3m", "cell": {"a": 4.651, "c": 56.903}, "sites": [["Na", "6c", 0, 0, 0.2009], ["Na", "6c", 0, 0, 0.3976], ["Ag", "3a", 0, 0, 0], ["At", "3b", 0, 0, 0.5], ["At", "6c", 0, 0, 0.0982], ["At", "6c", 0, 0, 0.3037]]}}, "notes_on_the_results": {"notes": ["The relaxed crystal is itself among the listed phases, one built by analogy with a form of Na₄AgI₅.", "No moments survive from a start with parallel spins.", "The band gap is direct, at Γ. The valence bands are as high at the zone-boundary point k = (0, 0, 1.5), to within 0.01 eV. Here k is in the reciprocal axes of the conventional cell."]}, "run_times": {"relaxation_and_ground_state": ["The learned potential PET-MAD, first guess at the structure, which DFT may not use (10 atoms): 12 s on 4 vCPUs (Intel Xeon).", "Our DFT code, r²SCAN+rVV10 single point, 3 runs (10 atoms): from 25 s (25 k-points) to 84 s (25 k-points, spin-polarised) on 4 vCPUs (Intel Xeon), summing to 2.5 min.", "Our DFT code, r²SCAN+rVV10 relaxation (10 atoms, 25 k-points, 16 steps): 5.5 min on 4 vCPUs (Intel Xeon).", "Our DFT code, r²SCAN+rVV10 single point with band energies, 2 runs (10 atoms, 25 k-points): 32 s (bands at 8 k-points) and 49 s (bands at 35 k-points) on 4 vCPUs (Intel Xeon).", "Our DFT code, r²SCAN+rVV10+SOC single point with band energies, 2 runs (10 atoms, 25 k-points): 81 s (bands at 8 k-points) and 3.4 min (with a search for the band edges over many further k-points) on 16 vCPUs (Intel Xeon).", "Together these used 1.9 vCPU-hours."]}}